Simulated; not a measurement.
{"material": "F-43m InP(100) on Fm-3m PbS(100)", "family": "junctions of semiconductors and insulators", "design": {"substrate": "PbS", "film": "InP", "fit": 1}, "method": "One abrupt interface between two stoichiometric slabs in vacuum, at 0 K, with the film strained to the substrate. Indices are on the axes of each space group's standard setting. Each crystal was relaxed beforehand in r²SCAN+rVV10 in VASP. The learned potential PET-MAD ranked its faces and endings, and with D3 chose the arrangement, and but for magnetic metals and some other magnets set the film's thinning and inner displacements and each slab's far face, which DFT holds as they are. r²SCAN+rVV10 in our DFT code (PAW, 480 eV, dipole correction) relaxed up to 6 Å on each side of the interface, and the same atoms of each slab alone, for up to three pairs of endings. The values are those of the pair with the highest work of separation less the cost of its two cuts, which is the potential's less what the bare slabs gain in DFT. Band edges are those of the unstrained bulk crystals in HSE06, plus any spin–orbit shift, lined up by the atoms' potentials in each slab's middle, and followed to the interface along any field there. The spin–orbit shifts of PbS are HSE06's own, on that build. They're how far the whole zone's edges move, against the mean potential, when the coupling is turned on. The spin–orbit shifts of InP are from r²SCAN in VASP.", "check_against_measurements": {"summary": "The valence offsets were compared with published measurements on 103 pairs, whatever face was measured, and the conduction offsets on 40, many of them derived from measured gaps. They were 0.91 and 0.93 eV off (root mean square). Half of the valence offsets were within 0.38 eV, but 19 missed by over 1 eV, and the worst by 3.9 eV. Sorted afterwards, those with a face that is said to be made neutral by a partly filled plane, or with a warning of a field, did no better than predicting no change, and those with a gap of over 6 eV were about 1.2 eV off. The work and the dipole are unchecked. About a fifth of the library was added after this comparison: most of its magnets, ordered alloys and semimetals, every crystal of over 24 atoms, and those with Pr, Nd or a noble gas.", "properties": {"valence offset": {"bar": "missed, with a mean error in a change of 0.92 eV, against a bar of 0.35 and 1.76 for predicting no change", "least_change_taken_as_resolved": "0.95 eV"}, "conduction offset": {"bar": "missed, with a mean error in a change of 0.70 eV, against a bar of 0.35 and 1.42 for predicting no change", "least_change_taken_as_resolved": "0.95 eV"}}}, "known_limit": "Our DFT code often warns that a k-mesh, which is shifted off Γ, lacks the crystal's symmetry. For 107 bulk crystals with that warning, the HSE06 gaps were within 0.1 eV of VASP's. Its effect on the slabs is untested.", "warnings": ["Nothing tests how far the two crystals would react in time, or whether this interface could be grown. Other faces, endings or oxygen contents can give very different values."], "caution": "Some of these results are doubtful; see the notes after them.", "substrate": {"formula": "PbS", "space_group": "Fm-3m", "lattice_lengths_A": [5.944, 5.944, 5.944], "face": "(100)", "cells_in_the_ending": 1, "outer_planes_before_relaxing": "PbS, PbS at 3.0 Å", "on_the_relaxed_bare_face": "each element's outermost atom lies at a depth of 0.0 Å for Pb and 0.0 Å for S", "hse06_gap_eV": 0.3, "r2scan_rvv10_gap_without_spin_orbit_coupling_eV": 0.59, "spin_orbit_coupling_included": true, "bare_ionisation_energy_eV": 4.41, "bare_electron_affinity_eV": 4.1}, "film": {"formula": "InP", "space_group": "F-43m", "lattice_lengths_A": [5.886, 5.886, 5.886], "face": "(100)", "cells_in_the_ending": 2, "outer_planes_before_relaxing": "In, P₂ at 1.5 Å, In₂ at 2.9 Å", "on_the_relaxed_bare_face": "each element's outermost atom lies at a depth of 0.0 Å for In and 0.2 Å for P", "note": "The lattice lengths are the unstrained crystal's, and the bare levels the strained film's.", "hse06_gap_eV": 1.38, "r2scan_rvv10_gap_without_spin_orbit_coupling_eV": 1.06, "spin_orbit_coupling_included": true, "bare_ionisation_energy_eV": 5.2, "bare_electron_affinity_eV": 3.81}, "fit": "2 cells of InP(100) on 2 of PbS(100), with [001] along [001], in 35.3 Å² and 64 atoms; the film is strained by +1.0% and +1.0% in the plane and −1.2% along its normal", "values": {"valence_offset_eV": -0.25, "conduction_offset_eV": 0.83, "work_of_separation_J_per_m2": 0.79, "shortest_distance_across_A": 2.75, "interface_dipole_eV": 0.53, "alignment": "straddling (type I), with the lower conduction edge in PbS and the higher valence edge in PbS"}, "standard_errors": {}, "definitions": {"valence_offset_eV": "The film's valence edge less the substrate's.", "conduction_offset_eV": "The film's conduction edge less the substrate's.", "work_of_separation_J_per_m2": "The energy to part the interface into two relaxed slabs, with the film still strained.", "shortest_distance_across_A": "The shortest distance between an atom of the substrate and one of the film.", "interface_dipole_eV": "How far joining raises the film's levels against the substrate's, from where a common vacuum level puts them."}, "search": ["the learned potential PET-MAD, with D3's dispersion, relaxed 32 placings of 2 pairs of endings, and has a work of separation of 0.75 J/m² for this one", "PbS ends, before relaxing and in one cell of its face, in PbS, PbS at 3.0 Å", "InP(100) is made neutral by a partly filled outer plane, and ends, before relaxing and in 2 cells of its face, in In, P₂ at 1.5 Å, In₂ at 2.9 Å"], "other_endings": null, "bonding": "shortest distance across 2.75 Å (In–S, the film's atom first); contacts within 1.17 times their covalent radii and 0.7 Å of both atoms' shortest: In–S 5.7 per nm² at 2.75–2.76 Å, P–Pb 5.7 per nm² at 2.93 Å, In–Pb 5.7 per nm² at 3.27 Å", "structure": {"cell_A": [[4.203, 4.203, 0.0], [-4.203, 4.203, 0.0], [0.0, 0.0, 57.6]], "symbols": "Pb S Pb S Pb S Pb S Pb S Pb S Pb S Pb S Pb S Pb S Pb S Pb S Pb S Pb S Pb S Pb S In P P In In P P In In P P In In P P In In P P In In P P In In P P In In P P In", "substrate_atoms": 32, "positions_from_the_learned_potential_A": [[-2.1, 6.31, 6.62], [0.01, 0.01, 6.66], [-4.2, 4.2, 9.44], [-2.1, 6.3, 9.39], [2.1, 2.1, 12.55], [0.0, 0.0, 12.55], [0.0, 0.0, 15.52], [2.1, 2.1, 15.52], [2.1, 2.1, 18.49], [0.0, 0.0, 18.49], [0.0, 0.0, 21.46], [-2.1, 6.3, 21.46], [2.01, 2.1, 24.45], [-0.01, 0.03, 24.38], [-0.0, 8.13, 27.39], [1.87, 2.1, 27.49], [-2.1, 2.1, 6.62], [0.01, 4.21, 6.66], [0.0, 4.2, 9.44], [-2.1, 2.1, 9.39], [-2.1, 2.1, 12.55], [0.0, 4.2, 12.55], [-0.0, 4.2, 15.52], [-2.1, 2.1, 15.52], [2.1, 6.3, 18.49], [-0.0, 4.2, 18.49], [-0.0, 4.2, 21.46], [-2.1, 2.1, 21.46], [-2.0, 2.1, 24.44], [-0.0, 4.17, 24.38], [0.01, 4.47, 27.39], [-1.76, 2.09, 27.52], [0.05, 6.29, 50.98], [1.86, 2.1, 50.79], [-1.77, 2.1, 50.79], [2.14, 4.2, 49.25], [-2.06, 4.2, 49.25], [0.04, 4.2, 47.78], [-4.16, 4.19, 47.78], [0.04, 6.3, 46.33], [0.04, 2.1, 46.33], [-2.07, 6.3, 44.88], [-2.07, 2.1, 44.88], [2.14, 4.2, 43.43], [-2.07, 4.2, 43.43], [0.04, 4.2, 41.97], [-4.17, 4.2, 41.97], [0.04, 6.3, 40.52], [0.04, 2.1, 40.52], [-2.07, 6.3, 39.06], [-2.07, 2.1, 39.06], [2.14, 4.2, 37.61], [-2.07, 4.2, 37.61], [0.04, 4.2, 36.16], [-4.17, 4.2, 36.16], [0.04, 6.3, 34.7], [0.04, 2.1, 34.7], [-2.08, 6.3, 33.25], [-2.05, 2.09, 33.25], [2.14, 4.2, 31.79], [-2.07, 4.2, 31.79], [0.03, 4.45, 30.32], [0.04, 8.15, 30.32], [0.03, 2.1, 29.64]], "relaxed_positions_A": [[-2.1, 6.31, 6.62], [0.01, 0.01, 6.66], [-4.2, 4.2, 9.44], [-2.1, 6.3, 9.39], [2.1, 2.1, 12.55], [0.0, 0.0, 12.55], [0.0, 0.0, 15.52], [2.1, 2.1, 15.52], [2.1, 2.1, 18.49], [0.0, 0.0, 18.49], [0.0, 0.0, 21.46], [-2.1, 6.3, 21.46], [2.01, 2.1, 24.41], [-0.0, 0.02, 24.38], [0.01, 8.11, 27.39], [1.83, 2.1, 27.54], [-2.1, 2.1, 6.62], [0.01, 4.21, 6.66], [0.0, 4.2, 9.44], [-2.1, 2.1, 9.39], [-2.1, 2.1, 12.55], [0.0, 4.2, 12.55], [0.0, 4.2, 15.52], [-2.1, 2.1, 15.52], [2.1, 6.3, 18.49], [0.0, 4.2, 18.49], [0.0, 4.2, 21.46], [-2.1, 2.1, 21.46], [-2.0, 2.1, 24.42], [-0.0, 4.18, 24.38], [0.01, 4.49, 27.39], [-1.77, 2.09, 27.54], [0.04, 6.29, 50.99], [1.86, 2.1, 50.79], [-1.78, 2.1, 50.79], [2.14, 4.2, 49.26], [-2.06, 4.2, 49.26], [0.04, 4.2, 47.79], [-4.17, 4.19, 47.79], [0.03, 6.3, 46.34], [0.03, 2.1, 46.34], [-2.07, 6.3, 44.89], [-2.07, 2.1, 44.89], [2.14, 4.2, 43.43], [-2.07, 4.2, 43.43], [0.03, 4.2, 41.98], [-4.17, 4.2, 41.98], [0.03, 6.3, 40.52], [0.03, 2.1, 40.52], [-2.07, 6.3, 39.07], [-2.07, 2.1, 39.07], [2.14, 4.2, 37.62], [-2.07, 4.2, 37.62], [0.03, 4.2, 36.16], [-4.17, 4.2, 36.16], [0.03, 6.3, 34.71], [0.03, 2.1, 34.71], [-2.08, 6.3, 33.26], [-2.06, 2.1, 33.26], [2.14, 4.2, 31.79], [-2.07, 4.2, 31.79], [0.03, 4.46, 30.32], [0.03, 8.14, 30.32], [0.04, 2.1, 29.62]], "largest_force_eV_per_A": 0.055}, "notes_on_the_results": {"warnings": ["Spin–orbit coupling may close or invert PbS's gap, so its edges may be out by a few tenths of an eV.", "InP's bare levels, and so the dipole, are those of its partly filled plane, and may be far from a real surface's. So may the line-up, where the crystals hardly bond.", "The comparison with measurements had no search of the whole zone, and took every spin–orbit shift from r²SCAN, so it doesn't test how the edges of PbS are found here."], "why_null": "Values of other_endings that aren't known to be sound are left out."}, "run_times": ["structure search with the learned potential PET-MAD and D3 (64 atoms): 107 s on 16 vCPUs (Intel Xeon).", "r²SCAN+rVV10 potentials and edges of a bulk crystal in our DFT code, 2 runs (2 atoms): 5 to 13 s each on 16 vCPUs (AMD EPYC, Intel Xeon).", "HSE06 band edges of a bulk crystal in our DFT code, 2 runs (2 atoms): 8 to 19 s each on 16 vCPUs (AMD EPYC, Intel Xeon).", "r²SCAN+rVV10 relaxation of a slab in our DFT code, 5 runs (32 to 64 atoms): 35 to 221 s each on 16 vCPUs (AMD EPYC).", "r²SCAN+rVV10 single point of a slab in our DFT code, 5 runs (32 to 64 atoms): 17 to 62 s each on 16 vCPUs (AMD EPYC).", "HSE06 band edges of PbS, at listed points and over the zone, in our DFT code (2 atoms): 9 s on 16 vCPUs (AMD EPYC).", "HSE06 band edges of PbS over the zone, without and with spin–orbit coupling, each started from r²SCAN, in our DFT code (2 atoms): 54 s on 16 vCPUs (Intel Xeon).", "HSE06 band edges of InP, at listed points and over the zone, in our DFT code (2 atoms): 7 s on 16 vCPUs (AMD EPYC)."]}